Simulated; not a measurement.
{"formula": "K3OAt", "space_group": "Pm-3m", "property": "orbital make-up of the electronic states", "method": {"name": "r²SCAN+rVV10, with Löwdin's projections of the states", "program": "our DFT code", "known_error": "In our tests on 61 crystals, our DFT code and VASP agreed within 0.05 eV on a centre and 1 point on a share nine times in ten, but another choice of orbitals often changes a share by 10 to 60% of itself, and typically moves a centre by 0.1 eV, or by 0.3 for an early metal's d and 0.7 for a metal's p."}, "notes": ["Our DFT code projects the states on free atoms' orbitals, made orthogonal by Löwdin's method, and our own script averages over energy, so counts and shares are approximate.", "A shell's centre is the mean energy of the middle 80% of its filled states, over all its element's atoms, and its marks are the means around their 10% and 90% points. Its count includes its share of the bonds, so a formally empty shell has one too.", "What a shell has below the lowest energy that is counted, as in the 2s bands of N, O and F, is left out, so its count can be short.", "Energies are from the valence-band top, and states are counted down to −12 eV, or −17 for K 3p. A shell may have gaps between its marks, so its centre is a mean and needn't be a level. Weight in a distant band can pull a mark far out, and the centre too.", "The shares of the highest filled and the lowest empty state are means over any states that are degenerate with them. Those within 0.3 eV can differ, since a flatter band nearby can outweigh that state.", "These states are calculated without spin–orbit coupling, which would split At 6p.", "The remaining notes are on the crystal's structure and ground state.", "Nearly all the compounds of At from which the hull is built are copies of like elements' compounds, so a missing competing phase is likelier than usual.", "Spin–orbit coupling, left out unless a result names it, is strong in At. In our r²SCAN tests it raised four astatides' formation energies by 0.2 eV per At atom, lowered KAtF₄'s by as much, and narrowed the astatides' gaps by up to 0.9 eV.", "The gap in r²SCAN+rVV10 is typically 20 to 30% too narrow, by our tests."], "caution": "Some of these results are doubtful; see the notes after them.", "values": {"filled_shells": {"K 3p": {"electrons_per_atom": 6.0, "centre_eV": -14.08, "lower_mark_eV": -14.3, "upper_mark_eV": -13.6}, "O 2p": {"electrons_per_atom": 5.4, "centre_eV": -0.44, "lower_mark_eV": -0.7, "upper_mark_eV": -0.1}, "At 6p": {"electrons_per_atom": 5.6, "centre_eV": -3.62, "lower_mark_eV": -3.9, "upper_mark_eV": -3.4}}, "shares_within_0.3_eV_of_the_valence_band_top_percent": {"O 2p": 93, "the rest": 7}, "shares_within_0.3_eV_of_the_conduction_band_bottom_percent": {"O 2p": 3, "At 6p": 2, "the rest": 95}, "shares_of_the_highest_filled_state_percent": {"O 2p": 95, "the rest": 5}, "shares_of_the_lowest_empty_state_percent": {"the rest": 100}}, "structure": {"cell": {"a": 5.301}, "sites": [["K", "3c", 0, 0.5, 0.5], ["O", "1b", 0.5, 0.5, 0.5], ["At", "1a", 0, 0, 0]], "relaxed_in": "r²SCAN+rVV10", "starting_structure": "a guess, made by putting other elements into another crystal's structure, with its cell estimated from like compounds, by learned potentials and a fit to DFT's volumes"}, "ground_state": {"method": "r²SCAN+rVV10", "program": "our DFT code", "energy_above_hull_meV_per_atom": 0, "magnetic_order": "none"}, "notes_on_the_results": {"notes": ["The highest energy at which K 3p holds most of the states is −13.14 eV, and the next band begins 9.05 eV above that.", "The rest of the states lies in shells that aren't named, such as most elements' outer s, or in no orbital, as between the atoms. At the conduction-band bottom it is so large that the named shells are a poor description. Most metals' empty p shells aren't projected on, so their neighbours' counts and shares take in part of that weight."]}, "run_times": {"this_property": ["Our DFT code, r²SCAN+rVV10 single point with density of states (5 atoms, 5×5×5 k-mesh, 11×11×11 k-mesh for the density of states): 22 s on 4 vCPUs (Intel Xeon)."]}}